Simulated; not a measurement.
{"formula": "Ba2Ti7O16", "space_group": "R-3", "property": "surface energy and band edges", "of": {"face": "(1 2 -3 5)", "termination": "O (out of TiO4), with O (out of BaTi2O2) at 0.50 Å, BaTi2O (out of BaTi2O2) at 1.33 Å, TiO4 at 1.62 Å, TiO3 (out of TiO4) at 1.87 Å and TiO4 at 2.13 Å beneath it as cut"}, "method": {"name": "r²SCAN on a slab", "program": "dft"}, "notes": ["The cut isn't flat, but goes round some atoms.", "The cut breaks 13.5 Ti–O (1.99 to 2.28 Å) and 6.7 Ba–O (2.61 to 2.64 Å) bonds per nm², for the two new faces together.", "The slab is bare and stoichiometric. A learned potential (PET-OMat) chose its cut and starting positions, from which r²SCAN relaxed it, with its middle held.", "The remaining notes are on the crystal's structure and ground state.", "The gap in r²SCAN is typically 20 to 30% too narrow, by our tests."], "caution": "Some of these results are doubtful; see the notes after them.", "structure": {"cell": {"a": 6.168, "c": 25.366}, "sites": [["Ba", "6c", 0, 0, 0.3337], ["Ti", "3a", 0, 0, 0], ["Ti", "18f", 0.0021, 0.3681, 0.8818], ["O", "6c", 0, 0, 0.2301], ["O", "6c", 0, 0, 0.436], ["O", "18f", 0.0057, 0.2589, 0.9526], ["O", "18f", 0.0161, 0.2803, 0.138]], "relaxed_in": "r²SCAN", "starting_structure": "a guess, made by putting other elements into a known structure and scaling its cell", "slab": {"atoms": 225, "thickness_A": 16.9, "surface_cell": {"a": 9.17, "b": 16.32, "gamma": 82.7}}}, "values": {"surface_energy_J_per_m2": null, "ionisation_energy_eV": null, "electron_affinity_eV": null}, "ground_state": {"method": "r²SCAN", "program": "dft", "energy_above_hull_meV_per_atom": 146, "magnetic_order": "none"}, "notes_on_the_results": {"notes": ["More than 3.5 Å below the face, neighbouring atoms move 0.6 Å against each other as the slab relaxes, so it may no longer be a piece of this crystal. So its figures are unreliable, and none is given as a value."], "on_the_method": {"known_error": "None applies, since it gives no value."}}, "run_times": {"this_property": ["The learned potential PET-OMat, first guess at the structure, which DFT may not use (25 atoms): 9 s on 4 vCPUs (AMD EPYC).", "The learned potential PET-OMat, screening and relaxations of candidate slabs, 5 runs: from 10 s (at most 128 atoms) to 16 min (at most 128 atoms, 13 faces) on 16 vCPUs, summing to 30 min.", "r²SCAN relaxation in a fixed cell, 10 runs (cell with vacuum): from 52 s (75 atoms, 6 k-points, 9 steps) to 2.6 min (225 atoms, 2 k-points, 11 steps) on 16 vCPUs, summing to 16 min.", "r²SCAN single point, 13 runs: from 14 s (25 atoms, 54 k-points) to 3.2 min (225 atoms, 6 k-points, cell with vacuum) on 16 vCPUs, summing to 15 min.", "r²SCAN single point (25 atoms, 48 k-points): 24 s on 4 vCPUs (AMD EPYC).", "r²SCAN single point with band energies, 5 runs (cell with vacuum): from 1.8 min (125 atoms, 8 k-points, bands at 17 k-points) to 6.0 min (225 atoms, 6 k-points, bands at 14 k-points) on 16 vCPUs (AMD EPYC), summing to 18 min.", "r²SCAN single point with band energies (25 atoms, 32 k-points, bands at 1 k-point): 11 s on 4 vCPUs (AMD EPYC).", "HSE06 single point with band energies (25 atoms, 32 k-points, bands at 3 k-points): 33 s on 16 vCPUs (AMD EPYC).", "HSE06 single point (100 atoms, 4 k-points, cell with vacuum): 3.2 min on 16 vCPUs (AMD EPYC).", "Together these used 22 vCPU-hours.", "These runs were for 5 cuts of its faces together."]}}